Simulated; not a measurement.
{"formula": "Ba4LaPd3O12", "space_group": "C2/m", "property": "Bader charges", "method": {"name": "r²SCAN, with Bader's analysis of the density", "program": "our DFT code", "known_error": "In our tests on over 100 crystals, our DFT code's and VASP's mean charges of an element differed by 0.01 e in the median, and by about 0.3 e at most, in perchlorates, where our DFT code's match a calculation with all the electrons."}, "notes": ["Sites are numbered by element in the order of the structure's list, and are given only where an element's atoms differ by 0.05 e or more.", "A Bader charge is not an oxidation state: in a salt it's usually smaller, and in an alloy it also counts how the atoms share the space.", "Our own script averages the atoms' charges, and gives any maximum of the density on a bond between two like atoms of a non-metal or metalloid to those atoms.", "Electrons between the atoms, as in an electride, count as an atom's unless the density has a maximum there.", "The remaining notes are on the crystal's structure and ground state.", "Without a U, r²SCAN can turn an insulating oxide or halide with moments into a metal.", "r²SCAN can give a metal moments that are too large, or that the real one lacks, and can choose the wrong order."], "caution": "The crystal's structure or ground state is in some doubt; see the notes after the results.", "structure": {"cell": {"a": 10.256, "b": 5.893, "c": 11.047, "beta": 112.76}, "sites": [["Ba", "4i", 0.1311, 0, 0.3839], ["Ba", "4i", 0.2689, 0, 0.8486], ["La", "2a", 0, 0, 0], ["Pd", "2d", 0, 0.5, 0.5], ["Pd", "4i", 0.4352, 0, 0.2417], ["O", "4i", 0.2467, 0, 0.1013], ["O", "4i", 0.3756, 0, 0.6016], ["O", "8j", 0.0026, 0.2624, 0.8456], ["O", "8j", 0.1121, 0.2756, 0.6389]], "relaxed_in": "r²SCAN", "starting_structure": "a guess, made by putting other elements into another crystal's structure, and relaxing or resizing it with learned potentials"}, "values": {"mean_charges_e": {"Ba": 1.62, "La": 2.08, "Pd": 1.48, "O": -1.08}, "charges_of_unlike_sites_e": {"Pd1": 1.42, "Pd2": 1.5, "O1": -1.13, "O2": -1.02, "O3": -1.15, "O4": -1.02}, "mean_basin_volumes_Å3": {"Ba": 23.8, "La": 17.2, "Pd": 10.6, "O": 13.6}}, "ground_state": {"method": "r²SCAN", "program": "our DFT code", "energy_above_hull_meV_per_atom": 21, "magnetic_order": "ferromagnetic", "kind_of_order_is_decided_in_this_method": false}, "notes_on_the_results": {"notes": ["The remaining notes are on the crystal's structure and ground state.", "The magnetic order is undecided, since a rougher run with opposed spins, which are slight within the atomic spheres, ended near or below parallel spins and wasn't followed up.", "The ground state's Fermi level lies about 0.1 eV below a gap of about 2.0 eV, with 1 hole between them for every 20 atoms. A functional without exact exchange, or a high symmetry, can spread out a carrier that the real crystal traps."]}, "run_times": {"this_property": ["Our DFT code, r²SCAN single point with Bader charges (20 atoms, 288 k-points, spin-polarised): 65 s on 16 vCPUs (AMD EPYC)."]}}